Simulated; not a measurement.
{"step": "CH3CHCHC* → CH2CHCHC* + H*", "face": "IrAl(110)", "method": "r²SCAN+rVV10 single points in two plane-wave PAW programs, our DFT code and VASP 6.6.1 (at 600 eV, mostly on its GW or hard potentials, with real-space projectors and from a rough start in RPBE), on a saddle and the minima on its two sides, as rev-vdW-DF2 made them from a learned potential's path. They share the slab of 64 atoms, the k-mesh and the smearing. Both values are without spin, so that they can be compared. rev-vdW-DF2 found no moment at the saddle, though r²SCAN may have a lower, magnetic state. The minima needn't be the lowest states of the reactants and products, and a star marks what is adsorbed. This tests the programs, and says nothing of the functional's own error.", "bonded": {"before": "C to 1 Al and 2 Ir", "top": "C to 1 Al and 2 Ir; H to 1 Ir", "after": "C to 1 Al and 2 Ir; H to 1 Ir"}, "top_above_the_minimum_before_it_eV": {"our DFT code": 0.568, "VASP": 0.555, "difference": "0.013 eV, 2.3% of their mean size"}, "top_above_the_minimum_after_it_eV": {"our DFT code": 0.684, "VASP": 0.678, "difference": "0.006 eV, 0.9% of their mean size"}, "run_times": ["r²SCAN+rVV10 single point on a slab in our DFT code, with a search for lower electronic states, 3 runs (73 atoms): 157 to 296 s each on 16 vCPUs (AMD EPYC, Intel Xeon)."]}